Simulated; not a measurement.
{"series": "Adsorption of the metal carbonyls on a free monolayer of MoS₂", "what_changes": "the metal", "about": "These values are gathered from the members' own records, and the series may have further members that aren't given here. A pair of members is compared in the methods that have both. The methods disagree on it if two put it in opposite orders, each by more than any stated margin, and it's otherwise too close to tell if one is within that margin. Signs are counted likewise. A percentage is null where the mean size is within the margin. Agreement between methods doesn't show that they're right.", "quantities": [{"quantity": "adsorption energy, in eV", "methods_and_checks": ["Plane-wave PAW DFT, with one adsorbate in a periodic slab's cell. A learned potential proposed the poses, r²SCAN+rVV10 relaxed the best, and the other functionals took its lowest structure, which they relaxed again on metals and left as it was elsewhere, so another form may be lower in them. Each value is for the lowest structure found in which the adsorbate stays whole, counted from the clean slab and the free adsorbate, and is negative for binding. A member that reacted in every start, or in effect in its lowest structure, is missing. Reactions weren't searched for and no barrier was calculated, so a member with no remark on a lower product may be only metastable too. Members can also differ in their cell, as each one's coverage shows, and unlike surfaces in their slab's thickness and in how fully they're ended."], "members": [{"member": "Cr(CO)6", "note": "0.7 per nm²; no bond to the surface; its class is unchecked against measurements", "r²SCAN+rVV10": -0.35, "rev-vdW-DF2": -0.32, "RPBE-D3": -0.4, "HSE06-D3": -0.54, "ωB97M-V": -0.42}, {"member": "Mo(CO)6", "note": "0.7 per nm²; no bond to the surface; its class is unchecked against measurements", "r²SCAN+rVV10": -0.37, "rev-vdW-DF2": -0.33, "RPBE-D3": -0.42, "HSE06-D3": -0.58, "ωB97M-V": -0.44}, {"member": "W(CO)6", "note": "0.7 per nm²; no bond to the surface; its class is unchecked against measurements", "r²SCAN+rVV10": -0.37, "rev-vdW-DF2": -0.33, "RPBE-D3": -0.43, "HSE06-D3": -0.6, "ωB97M-V": -0.45}], "agreement": {"margin": 0.05, "all methods": {"on_each_member's_sign": {"agree": 3, "disagree": 0}, "on_each_pair's_order": {"agree": 0, "disagree": 0, "too_close_to_tell": 3}}, "rev-vdW-DF2 against r²SCAN+rVV10": {"on_each_member's_sign": {"agree": 3, "disagree": 0}, "on_each_pair's_order": {"agree": 0, "disagree": 0, "too_close_to_tell": 3}, "mean_difference": 0.0367, "mean_absolute_difference_as_percent_of_the_mean_size": 10.1, "mean_absolute_difference_in_changes_between_members_as_percent_of_their_mean_size": null}, "RPBE-D3 against r²SCAN+rVV10": {"on_each_member's_sign": {"agree": 3, "disagree": 0}, "on_each_pair's_order": {"agree": 0, "disagree": 0, "too_close_to_tell": 3}, "mean_difference": -0.0533, "mean_absolute_difference_as_percent_of_the_mean_size": 14.7, "mean_absolute_difference_in_changes_between_members_as_percent_of_their_mean_size": null}, "HSE06-D3 against r²SCAN+rVV10": {"on_each_member's_sign": {"agree": 3, "disagree": 0}, "on_each_pair's_order": {"agree": 0, "disagree": 0, "too_close_to_tell": 3}, "mean_difference": -0.21, "mean_absolute_difference_as_percent_of_the_mean_size": 57.8, "mean_absolute_difference_in_changes_between_members_as_percent_of_their_mean_size": null}, "ωB97M-V against r²SCAN+rVV10": {"on_each_member's_sign": {"agree": 3, "disagree": 0}, "on_each_pair's_order": {"agree": 0, "disagree": 0, "too_close_to_tell": 3}, "mean_difference": -0.0733, "mean_absolute_difference_as_percent_of_the_mean_size": 20.2, "mean_absolute_difference_in_changes_between_members_as_percent_of_their_mean_size": null}}}]}